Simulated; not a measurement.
{"property": "ideal tensile strength", "host": "Ru", "host_structure": "fcc", "load": "tension along [2 1 0]", "series": ["Ideal strengths of fcc Ru", "The ideal strength of fcc crystals in tension along [2 1 0]"], "definition": "The crystal is stretched along [2 1 0], which is z, with its atoms and the other five stresses relaxed. The x axis is along [0 0 1]. The ideal strength is the first peak of the true stress against the engineering strain, along a path that keeps the cell's periodicity and the symmetry that the load leaves. It is an upper bound for a crystal with no defects, and real ones usually fail far below it.", "method": "r²SCAN, PBEsol and RPBE each relaxed the crystal and followed its own path, in VASP 6.6.1 (a patched build), in a cell of 1 atom with 19,683 k-points and Methfessel–Paxton smearing of 0.16 eV. All values are from plane waves to 600 eV and the PAW dataset Ru_sv_GW. Stresses were corrected for the basis's Pulay stress. An optimiser of ours relaxed whatever the load's symmetry leaves free, until what was left should change the stress by about 1% or 0.02 GPa, though a point, even the peak, can be some 6% high where the crystal is about to give way. The highest point was then nudged, within that symmetry, and relaxed again more tightly. A fall of under 2% or 0.12 GPa isn't counted as a peak. The peak is the highest calculated point, so its strain can be off by half a step, and its stress can be about 2% low. The runs had no spin, and at the highest stress a start from parallel moments found no lower state. r²SCAN's path was tested near its highest stress, and further back if it was unstable there. The test took the phonons by finite displacements (Phonopy), at the 32 wavevectors of a supercell of 32 atoms with 216 k-points, and long waves in every direction from the elastic constants under that stress. It misses instabilities at other wavevectors, and any that has healed by that strain. Wavevectors are in the conventional cell's reciprocal vectors. There is no spin–orbit coupling, zero-point motion or temperature.", "known_errors": "On the cases calculated so far, the main method missed its check against published measurements, most of them taken from abstracts or at second hand: the limit in tension should be at least the strength of the best whiskers, nanowires and sheets, and was 2.4 times that at the median of 31 axes. But it was over 10% below in 5, mostly fcc metals along [1 1 0], whose measurements are themselves doubtful. Over all, the order was right in 84% of the pairs whose measurements differ by over 30%. In a sample of cases, a finer k-mesh with less smearing moved most peaks by under 1%, but several metals' by up to 7%. Where a curve pauses, the mesh can also decide whether that pause counts as the first peak, and so change the value severalfold. Single points in a second code, our DFT code, on the same structures gave most peak stresses within 2%, and all over 1 GPa within 6%. A metal's first slope is less certain than its peak. ", "peak_stress_GPa": {"r2SCAN": 41.4, "PBEsol": 42.6, "RPBE": 36.6}, "agreement": "The methods span 6 GPa, or 15% of their mean size.", "strain_at_the_peak_percent": {"r2SCAN": 16.1, "PBEsol": 16.0, "RPBE": 16.0}, "how_the_path_ends": {"r2SCAN, PBEsol and RPBE": "The stress passes through a smooth peak."}, "earlier_instability": "In r²SCAN the path becomes unstable at about 5.5% strain and 20.6 GPa, which is 50% of its highest stress, by a soft phonon at q = (0, 1, 0). Beyond that the crystal would leave this path. It may fail there, or turn into a less symmetric form that carries more, which wasn't followed.", "peak_stress_over_modulus_under_this_load_r2SCAN": 0.096, "unstrained_crystal": {"space_group": "Fm-3m (225)", "conventional_cell_to_which_the_indices_refer": {"r2SCAN": {"a_ang": 3.785}, "PBEsol": {"a_ang": 3.769}, "RPBE": {"a_ang": 3.829}}, "modulus_under_this_load_from_the_elastic_constants_r2SCAN_GPa": 431, "the_same_from_a_parabola_through_the_path's_first_three_points_r2SCAN_GPa": 431, "structure_r2SCAN": {"cell_ang": [[1.892, -1.693, 0.846], [1.892, 0.846, 1.693], [0.0, -0.846, 2.539]], "atoms_ang": ["Ru 0.000 0.000 0.000"]}}, "path_r2SCAN": {"columns": ["strain_percent", "stress_GPa", "energy_meV_per_atom", "volume_change_percent", "strain_along_x_percent", "strain_along_y_percent", "the_Ru–Ru_bond_that_stretches_most_ang"], "rows": ["0.0 | 0.0 | 0.0 | 0.0 | 0.0 | 0.0 | 2.676", "1.0 | 4.19 | 1.7 | 0.4 | -0.4 | -0.1 | 2.697", "2.5 | 9.99 | 10.6 | 1.1 | -1.0 | -0.3 | 2.728", "5.0 | 19.1 | 40.7 | 2.3 | -1.9 | -0.7 | 2.782", "7.5 | 27.2 | 88.3 | 3.6 | -2.6 | -1.0 | 2.839", "10.0 | 33.5 | 149.9 | 4.8 | -3.5 | -1.3 | 2.897", "12.5 | 38.2 | 222.0 | 6.1 | -4.2 | -1.5 | 2.956", "15.0 | 41.2 | 300.7 | 7.2 | -5.1 | -1.7 | 3.018", "16.1 | 41.4 | 336.3 | 7.5 | -5.7 | -1.8 | 3.047", "17.5 | 41.0 | 381.3 | 7.9 | -6.4 | -1.9 | 3.083", "20.0 | 36.7 | 456.3 | 8.0 | -8.4 | -1.7 | 3.158"]}, "tests_of_stability_r2SCAN": {"columns": ["strain_percent", "lowest_phonon", "stiffness_of_the_softest_long_wave_GPa"], "rows": ["5.0 | 1.23 THz at q = (0, 1, 0) | 119.8", "7.5 | 2.56i THz at q = (0, 1, 0) | 115.0", "10.0 | 3.62i THz at q = (0, 1, 0) | 99.2", "15.0 | 4.44i THz at q = (0, 1, 0) | 31.3"]}, "path_PBEsol_strain_percent_and_stress_GPa": "0.0 0.0; 1.0 4.28; 2.5 10.3; 5.0 19.8; 7.5 28.1; 10.0 34.6; 12.5 39.4; 15.0 42.4; 16.0 42.6; 17.5 42.1; 20.0 36.9", "path_RPBE_strain_percent_and_stress_GPa": "0.0 0.01; 1.0 3.78; 2.5 9.03; 5.0 17.2; 7.5 24.3; 10.0 29.9; 12.5 34.0; 15.0 36.4; 16.0 36.6; 17.5 36.2; 20.0 31.9", "at_the_highest_stress_r2SCAN": {"space_group": "C2/m (12)", "stresses_xx_yy_zz_yz_xz_xy_GPa_tension_positive": [-0.02, -0.01, 41.4, 0.02, 0.0, 0.0], "bonds_in_the_cell_with_their_lengths_unstrained_and_here_ang": ["1 Ru–Ru: 2.68 to 3.05", "2 Ru–Ru: 2.68 to 2.79", "1 Ru–Ru: 2.68 to 2.70", "2 Ru–Ru: 2.68 to 2.62"], "structure": {"cell_ang": [[1.784, -1.662, 0.951], [1.784, 0.831, 1.981], [0.0, -0.831, 2.932]], "atoms_ang": ["Ru 0.000 0.000 0.000"]}}, "run_times": ["r²SCAN relaxation of the crystal, in VASP (1 atoms): 188 s on 16 vCPUs (AMD EPYC).", "r²SCAN relaxations along the path, in VASP, 2 runs (1 atoms): 1,389 to 1,682 s each on 16 vCPUs (AMD EPYC).", "r²SCAN single point at the peak, and a trial of moments, in VASP (1 atoms): 883 s on 16 vCPUs (AMD EPYC).", "r²SCAN phonons and stiffness of the unstrained crystal, in VASP (32 atoms): 2,394 s on 32 vCPUs (AMD EPYC).", "r²SCAN phonons and stiffness of the strained crystal, in VASP, 4 runs (32 atoms): 6,410 to 8,916 s each on 32 vCPUs (AMD EPYC, Intel Xeon).", "PBEsol relaxation of the crystal, in VASP (1 atoms): 27 s on 16 vCPUs (AMD EPYC).", "PBEsol relaxations along the path, in VASP (1 atoms): 1,204 s on 16 vCPUs (AMD EPYC).", "RPBE relaxation of the crystal, in VASP (1 atoms): 34 s on 16 vCPUs (AMD EPYC).", "RPBE relaxations along the path, in VASP (1 atoms): 1,390 s on 16 vCPUs (AMD EPYC)."]}